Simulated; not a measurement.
{"material": "P3₂21 SiO₂(01-11) on Fm-3m Xe(110)", "family": "junctions of semiconductors and insulators", "design": {"substrate": "Xe", "film": "SiO2", "fit": 1}, "method": "One abrupt interface between two stoichiometric slabs in vacuum, at 0 K, with the film strained to the substrate. Indices are on the axes of each space group's standard setting. Each crystal was relaxed beforehand in r²SCAN+rVV10 in VASP. The learned potential PET-MAD ranked its faces and endings, and with D3 chose the arrangement, and but for magnetic metals and some other magnets set the film's thinning and inner displacements and each slab's far face, which DFT holds as they are. r²SCAN+rVV10 in our DFT code (PAW, 480 eV, dipole correction) relaxed up to 6 Å on each side of the interface, and the same atoms of each slab alone, for up to three pairs of endings. The values are those of the pair with the highest work of separation less the cost of its two cuts, which is the potential's less what the bare slabs gain in DFT. That pair's bare film is then compared, by its shape, with a table, made once beforehand, of the substrates that this library's calculations relaxed for the same cut of its face. Here the most like of them lies clearly above the lowest in a cell that tiles this one, of those with no more paired anions. So the film is also started from that lowest slab, strained to fit, and relaxed and run in the same way as the search's. It ends 0.62 J/m² lower, so the work of separation, the film's bare levels and the dipole are that film's. The field that carries the film's band edges to the interface in the joined cell is still fitted with the search's own film. Band edges are those of the unstrained bulk crystals in HSE06, plus any spin–orbit shift, lined up by the atoms' potentials in each slab's middle, and followed to the interface along any field there. The spin–orbit shifts of Xe are from r²SCAN in VASP.", "check_against_measurements": {"summary": "The valence offsets were compared with published measurements on 103 pairs, whatever face was measured, and the conduction offsets on 40, many of them derived from measured gaps. They were 0.91 and 0.93 eV off (root mean square). Half of the valence offsets were within 0.38 eV, but 19 missed by over 1 eV, and the worst by 3.9 eV. Sorted afterwards, those with a face that is said to be made neutral by a partly filled plane, or with a warning of a field, did no better than predicting no change, and those with a gap of over 6 eV were about 1.2 eV off. The work and the dipole are unchecked. About a fifth of the library was added after this comparison: most of its magnets, ordered alloys and semimetals, every crystal of over 24 atoms, and those with Pr, Nd or a noble gas.", "properties": {"valence offset": {"bar": "missed, with a mean error in a change of 0.92 eV, against a bar of 0.35 and 1.76 for predicting no change", "least_change_taken_as_resolved": "0.95 eV"}, "conduction offset": {"bar": "missed, with a mean error in a change of 0.70 eV, against a bar of 0.35 and 1.42 for predicting no change", "least_change_taken_as_resolved": "0.95 eV"}}}, "known_limit": "Our DFT code often warns that a k-mesh, which is shifted off Γ, lacks the crystal's symmetry. For 107 bulk crystals with that warning, the HSE06 gaps were within 0.1 eV of VASP's. Its effect on the slabs is untested.", "warnings": ["Nothing tests how far the two crystals would react in time, or whether this interface could be grown. Other faces, endings or oxygen contents can give very different values."], "caution": "Some of these results are doubtful; see the notes after them.", "substrate": {"formula": "Xe", "space_group": "Fm-3m", "lattice_lengths_A": [6.121, 6.121, 6.121], "face": "(110)", "cells_in_the_ending": 1, "outer_planes_before_relaxing": "Xe, Xe at 2.2 Å", "hse06_gap_eV": 6.97, "r2scan_rvv10_gap_without_spin_orbit_coupling_eV": 6.83, "spin_orbit_coupling_included": true, "bare_ionisation_energy_eV": 7.96, "bare_electron_affinity_eV": 0.99}, "film": {"formula": "SiO2", "space_group": "P3_221", "lattice_lengths_A": [4.874, 4.874, 5.383], "face": "(01-11)", "cells_in_the_ending": 1, "outer_planes_before_relaxing": "O, SiO at 0.9 Å, SiO₂ at 1.3 Å, SiO at 1.7 Å", "on_the_relaxed_bare_face": "each element's outermost atom lies at a depth of 0.0 Å for O and 1.0 Å for Si", "note": "The lattice lengths are the unstrained crystal's, and the bare levels the strained film's.", "hse06_gap_eV": 7.86, "r2scan_rvv10_gap_without_spin_orbit_coupling_eV": 6.59, "spin_orbit_coupling_included": false, "bare_ionisation_energy_eV": 9.15, "bare_electron_affinity_eV": 1.28}, "fit": "3 cells of SiO₂(01-11) on 4 of Xe(110), with [11-2-3] along [1-1-2], in 106.0 Å² and 198 atoms; the film is strained by +3.3% and +2.5% in the plane and −0.9% along its normal", "values": {"valence_offset_eV": null, "conduction_offset_eV": null, "work_of_separation_J_per_m2": null, "shortest_distance_across_A": null, "interface_dipole_eV": null, "alignment": null}, "standard_errors": {}, "definitions": {"valence_offset_eV": "The film's valence edge less the substrate's.", "conduction_offset_eV": "The film's conduction edge less the substrate's.", "work_of_separation_J_per_m2": "The energy to part the interface into two relaxed slabs, with the film still strained.", "shortest_distance_across_A": "The shortest distance between an atom of the substrate and one of the film.", "interface_dipole_eV": "How far joining raises the film's levels against the substrate's, from where a common vacuum level puts them."}, "search": ["SiO₂ ends, before relaxing and in one cell of its face, in O, SiO at 0.9 Å, SiO₂ at 1.3 Å, SiO at 1.7 Å", "SiO₂ is chiral, and the search may have laid it in either hand"], "other_endings": [], "bonding": null, "structure": {"cell_A": [[4.328, 6.121, 0.0], [-12.984, 6.121, 0.0], [0.0, 0.0, 51.84]], "symbols": "Xe Xe Xe Xe Xe Xe Xe Xe Xe Xe Xe Xe Xe Xe Xe Xe Xe Xe Xe Xe Xe Xe Xe Xe Xe Xe Xe Xe Xe Xe Xe Xe Xe Xe Xe Xe O Si O O Si O O Si O O Si O O Si O O Si O O Si O O Si O O Si O O Si O O Si O O Si O O Si O O Si O O Si O O Si O O Si O O Si O O Si O O Si O O Si O O Si O O Si O O Si O O Si O O Si O O Si O O Si O O Si O O Si O O Si O O Si O O Si O O Si O O Si O O Si O O Si O O Si O O Si O O Si O O Si O O Si O O Si O O Si O O Si O O Si O O Si O O Si O O Si O O Si O O Si O O Si O O Si O O Si O", "substrate_atoms": 36, "positions_from_the_learned_potential_A": [[-8.68, 6.12, 6.5], [-6.52, 9.18, 8.76], [-8.68, 6.12, 10.97], [-6.49, 9.18, 13.19], [-8.66, 6.12, 15.36], [-6.49, 9.18, 17.52], [-8.59, 6.15, 19.68], [-6.29, 9.25, 21.94], [-8.47, 6.32, 23.92], [-4.35, 6.12, 6.5], [-2.19, 9.18, 8.76], [-4.35, 6.12, 10.97], [-6.49, 3.06, 13.19], [-4.33, 6.12, 15.36], [-6.49, 3.06, 17.52], [-4.3, 6.03, 19.85], [-2.04, 8.99, 22.36], [-4.26, 5.98, 24.32], [4.31, 6.12, 6.5], [2.14, 3.06, 8.76], [4.3, 6.12, 10.97], [-10.82, 9.18, 13.19], [0.0, 0.0, 15.36], [-10.82, 9.18, 17.52], [-12.93, 6.17, 19.69], [2.27, 3.21, 21.97], [-12.71, 6.15, 24.01], [-0.02, 6.12, 6.5], [-2.19, 3.06, 8.76], [-0.03, 6.12, 10.97], [-2.16, 3.06, 13.19], [0.0, 6.12, 15.36], [-2.16, 3.06, 17.52], [0.02, 6.15, 19.78], [-2.06, 3.04, 22.13], [0.28, 5.96, 24.68], [1.3, 2.72, 45.34], [1.27, 6.36, 43.33], [-12.31, 6.31, 44.43], [-2.87, 1.65, 44.02], [-11.73, 7.85, 44.17], [2.57, 5.48, 43.51], [-0.11, 5.61, 43.4], [-8.81, 11.37, 43.6], [0.33, 2.17, 42.84], [-8.31, 11.38, 42.05], [0.53, 2.53, 41.31], [1.3, 6.75, 41.39], [0.81, 4.12, 41.1], [-2.36, 2.16, 40.88], [-11.22, 7.91, 40.6], [-0.8, 2.01, 40.5], [0.43, 5.53, 40.47], [-8.93, 10.91, 39.63], [0.8, 5.55, 38.9], [-8.81, 11.17, 38.04], [0.6, 3.13, 37.88], [0.21, 0.49, 37.79], [1.15, 4.63, 37.62], [-1.84, 2.1, 37.45], [2.76, 4.65, 37.37], [-0.25, 1.92, 37.2], [0.41, 5.28, 36.34], [0.04, 1.96, 35.61], [0.54, 5.54, 34.75], [-8.81, 11.77, 34.59], [0.9, 7.1, 34.5], [0.4, 1.04, 34.33], [1.73, 4.63, 34.15], [-0.88, 5.13, 34.08], [-9.66, 10.57, 33.91], [-0.34, 1.68, 33.05], [-9.37, 10.61, 32.32], [-0.24, 1.92, 31.45], [0.51, 6.05, 31.26], [0.02, 3.5, 31.27], [1.06, 7.56, 31.09], [-11.93, 7.18, 31.02], [-1.66, 1.41, 30.85], [-0.36, 4.88, 30.54], [3.17, 4.54, 29.81], [-0.08, 4.75, 28.94], [3.27, 4.63, 28.17], [-0.03, 2.15, 28.91], [3.42, 6.12, 27.59], [0.44, 3.48, 28.02], [-2.63, 1.83, 27.73], [1.97, 3.85, 27.61], [-1.04, 1.61, 27.7], [-0.42, 2.85, 26.75], [-1.59, 6.8, 45.34], [-5.95, 4.32, 43.33], [-2.21, 4.27, 44.43], [-5.75, 5.73, 44.02], [-1.63, 5.81, 44.17], [-4.65, 3.44, 43.51], [-7.33, 3.57, 43.4], [-3.04, 3.21, 43.6], [-2.55, 6.25, 42.84], [-2.53, 3.22, 42.05], [-2.36, 6.61, 41.31], [-5.91, 4.71, 41.39], [-2.07, 8.2, 41.1], [-5.24, 6.25, 40.88], [-1.12, 5.87, 40.6], [-3.69, 6.09, 40.5], [-6.79, 3.49, 40.47], [-3.16, 2.75, 39.63], [-6.41, 3.51, 38.9], [-3.04, 3.01, 38.04], [-2.28, 7.21, 37.88], [-2.68, 4.57, 37.79], [-1.73, 8.72, 37.62], [-4.73, 6.18, 37.45], [-4.45, 2.61, 37.37], [-3.14, 6.0, 37.2], [-6.8, 3.24, 36.34], [-2.84, 6.04, 35.61], [-6.68, 3.5, 34.75], [-3.04, 3.61, 34.59], [-6.32, 5.06, 34.5], [-2.49, 5.12, 34.33], [-5.48, 2.59, 34.15], [-3.77, 9.21, 34.08], [-3.89, 2.41, 33.91], [-3.23, 5.76, 33.05], [-3.6, 2.44, 32.32], [-3.08, 6.07, 31.47], [-6.55, 4.03, 31.46], [-2.84, 7.63, 31.32], [-6.2, 5.55, 31.08], [-1.95, 5.16, 30.79], [-4.53, 5.68, 30.54], [-3.14, 9.07, 30.64], [-4.1, 2.07, 29.87], [-2.77, 9.17, 29.1], [-3.98, 2.5, 28.32], [-2.99, 6.66, 28.54], [-3.71, 4.11, 28.35], [-2.62, 8.16, 27.77], [-5.54, 5.89, 27.94], [-0.97, 8.16, 27.55], [-4.14, 5.6, 28.64], [-3.5, 8.43, 26.56], [-8.8, 4.76, 45.34], [-8.83, 8.4, 43.33], [-5.1, 8.35, 44.43], [-8.64, 9.82, 44.02], [-4.52, 9.89, 44.17], [-7.53, 7.52, 43.51], [-10.21, 7.65, 43.4], [-5.93, 7.29, 43.6], [-5.44, 10.33, 42.84], [-5.42, 7.3, 42.05], [-9.57, 4.57, 41.31], [-8.8, 8.79, 41.39], [-9.28, 6.16, 41.1], [-8.13, 10.33, 40.88], [-4.0, 9.95, 40.6], [-6.57, 10.17, 40.5], [-9.67, 7.57, 40.47], [-6.05, 6.83, 39.63], [-9.3, 7.59, 38.9], [-5.92, 7.09, 38.04], [-9.5, 5.17, 37.88], [-5.56, 8.65, 37.79], [-8.95, 6.68, 37.62], [-7.61, 10.26, 37.45], [-7.34, 6.69, 37.37], [-6.02, 10.08, 37.2], [-9.69, 7.32, 36.34], [-5.73, 10.12, 35.61], [-9.56, 7.58, 34.75], [-5.92, 7.69, 34.59], [-9.2, 9.14, 34.5], [-5.37, 9.2, 34.33], [-8.37, 6.67, 34.15], [-10.98, 7.17, 34.08], [-6.78, 6.49, 33.91], [-6.11, 9.84, 33.05], [-6.48, 6.52, 32.32], [-5.9, 10.25, 31.5], [-9.47, 8.3, 31.2], [-9.9, 5.68, 31.34], [-9.07, 9.84, 30.96], [-4.74, 9.33, 30.88], [-7.35, 9.88, 30.53], [-10.38, 7.07, 30.61], [-7.15, 6.05, 29.91], [-10.1, 7.1, 29.05], [-6.95, 6.58, 28.38], [-5.78, 10.71, 28.49], [-6.59, 8.15, 28.54], [-9.87, 6.1, 27.73], [-8.33, 9.95, 27.91], [-8.22, 6.22, 27.52], [-6.96, 9.69, 28.67], [-10.78, 6.36, 26.53]], "relaxed_positions_A": [[-8.68, 6.12, 6.5], [-6.52, 9.18, 8.76], [-8.68, 6.12, 10.97], [-6.49, 9.18, 13.19], [-8.66, 6.12, 15.36], [-6.49, 9.18, 17.52], [-8.62, 6.06, 19.73], [-6.43, 9.12, 21.92], [-8.47, 6.04, 23.97], [-4.35, 6.12, 6.5], [-2.19, 9.18, 8.76], [-4.35, 6.12, 10.97], [-6.49, 3.06, 13.19], [-4.33, 6.12, 15.36], [-6.49, 3.06, 17.52], [-4.32, 6.04, 19.83], [-2.11, 8.92, 22.24], [-4.05, 5.56, 24.72], [4.31, 6.12, 6.5], [2.14, 3.06, 8.76], [4.3, 6.12, 10.97], [-10.82, 9.18, 13.19], [0.0, 0.0, 15.36], [-10.82, 9.18, 17.52], [-12.94, 6.11, 19.7], [2.2, 3.01, 21.96], [-13.0, 6.02, 24.09], [-0.02, 6.12, 6.5], [-2.19, 3.06, 8.76], [-0.03, 6.12, 10.97], [-2.16, 3.06, 13.19], [0.0, 6.12, 15.36], [-2.16, 3.06, 17.52], [0.03, 6.14, 19.75], [-2.08, 3.04, 22.02], [0.12, 5.91, 24.87], [1.29, 2.73, 45.3], [1.27, 6.37, 43.3], [-12.32, 6.32, 44.4], [-2.87, 1.67, 43.99], [-11.73, 7.86, 44.14], [2.56, 5.49, 43.47], [-0.12, 5.63, 43.37], [-8.82, 11.38, 43.57], [0.33, 2.19, 42.81], [-8.31, 11.4, 42.02], [0.52, 2.54, 41.28], [1.3, 6.76, 41.36], [0.81, 4.13, 41.07], [-2.36, 2.18, 40.85], [-11.22, 7.92, 40.57], [-0.8, 2.02, 40.47], [0.42, 5.55, 40.44], [-8.93, 10.92, 39.6], [0.8, 5.57, 38.87], [-8.81, 11.19, 38.01], [0.6, 3.14, 37.85], [0.21, 0.51, 37.76], [1.15, 4.65, 37.59], [-1.84, 2.12, 37.41], [2.76, 4.66, 37.34], [-0.25, 1.94, 37.16], [0.41, 5.29, 36.31], [0.04, 1.97, 35.58], [0.54, 5.55, 34.72], [-8.81, 11.79, 34.55], [0.89, 7.11, 34.47], [0.4, 1.05, 34.3], [1.73, 4.64, 34.12], [-0.88, 5.15, 34.04], [-9.66, 10.58, 33.87], [-0.34, 1.7, 33.02], [-9.37, 10.62, 32.28], [-0.23, 1.94, 31.41], [0.49, 6.08, 31.19], [0.02, 3.53, 31.24], [1.06, 7.6, 31.03], [-11.91, 7.21, 31.0], [-1.66, 1.42, 30.83], [-0.37, 4.9, 30.48], [3.19, 4.49, 29.78], [-0.08, 4.74, 28.88], [3.27, 4.61, 28.14], [-0.03, 2.15, 28.87], [3.4, 6.11, 27.59], [0.44, 3.47, 27.96], [-2.62, 1.83, 27.7], [1.97, 3.82, 27.59], [-1.02, 1.6, 27.64], [-0.42, 2.84, 26.7], [-1.59, 6.82, 45.3], [-5.95, 4.33, 43.3], [-2.22, 4.28, 44.4], [-5.75, 5.75, 43.99], [-1.63, 5.82, 44.14], [-4.65, 3.45, 43.47], [-7.33, 3.59, 43.37], [-3.05, 3.22, 43.57], [-2.56, 6.27, 42.81], [-2.54, 3.24, 42.02], [-2.36, 6.62, 41.28], [-5.92, 4.72, 41.36], [-2.07, 8.21, 41.07], [-5.24, 6.26, 40.85], [-1.12, 5.88, 40.57], [-3.69, 6.1, 40.47], [-6.79, 3.51, 40.44], [-3.16, 2.76, 39.6], [-6.42, 3.53, 38.87], [-3.04, 3.03, 38.01], [-2.29, 7.22, 37.85], [-2.68, 4.59, 37.76], [-1.73, 8.73, 37.59], [-4.73, 6.2, 37.41], [-4.46, 2.62, 37.34], [-3.14, 6.02, 37.16], [-6.8, 3.25, 36.31], [-2.84, 6.05, 35.58], [-6.68, 3.51, 34.72], [-3.04, 3.63, 34.55], [-6.32, 5.07, 34.47], [-2.49, 5.13, 34.3], [-5.48, 2.6, 34.12], [-3.77, 9.23, 34.04], [-3.89, 2.42, 33.87], [-3.23, 5.78, 33.02], [-3.6, 2.46, 32.28], [-3.1, 6.07, 31.43], [-6.55, 4.05, 31.47], [-2.83, 7.64, 31.29], [-6.18, 5.56, 31.05], [-1.96, 5.17, 30.74], [-4.54, 5.7, 30.56], [-3.12, 9.08, 30.63], [-4.07, 2.15, 29.82], [-2.71, 9.19, 29.11], [-3.96, 2.52, 28.25], [-2.96, 6.7, 28.46], [-3.68, 4.14, 28.24], [-2.62, 8.24, 27.73], [-5.56, 5.92, 27.85], [-0.97, 8.21, 27.5], [-4.11, 5.64, 28.42], [-3.58, 8.56, 26.6], [-8.8, 4.77, 45.3], [-8.83, 8.41, 43.3], [-5.1, 8.36, 44.4], [-8.64, 9.83, 43.99], [-4.52, 9.9, 44.14], [-7.54, 7.53, 43.47], [-10.22, 7.67, 43.37], [-5.93, 7.3, 43.57], [-5.44, 10.35, 42.81], [-5.42, 7.32, 42.02], [-9.58, 4.58, 41.28], [-8.8, 8.8, 41.36], [-9.29, 6.17, 41.07], [-8.13, 10.34, 40.85], [-4.01, 9.96, 40.57], [-6.57, 10.18, 40.47], [-9.67, 7.59, 40.44], [-6.05, 6.84, 39.6], [-9.3, 7.61, 38.87], [-5.92, 7.11, 38.01], [-9.5, 5.18, 37.85], [-5.57, 8.67, 37.76], [-8.95, 6.69, 37.59], [-7.61, 10.28, 37.41], [-7.34, 6.7, 37.34], [-6.02, 10.1, 37.16], [-9.69, 7.33, 36.31], [-5.73, 10.13, 35.58], [-9.56, 7.59, 34.72], [-5.93, 7.71, 34.55], [-9.21, 9.15, 34.47], [-5.37, 9.22, 34.3], [-8.37, 6.68, 34.12], [-10.98, 7.19, 34.04], [-6.78, 6.5, 33.87], [-6.11, 9.86, 33.02], [-6.48, 6.54, 32.28], [-5.89, 10.25, 31.46], [-9.43, 8.3, 31.26], [-9.9, 5.68, 31.35], [-9.04, 9.83, 30.95], [-4.73, 9.33, 30.86], [-7.33, 9.89, 30.52], [-10.34, 7.08, 30.64], [-7.12, 6.05, 29.86], [-10.01, 7.14, 29.09], [-6.95, 6.6, 28.34], [-5.77, 10.76, 28.5], [-6.57, 8.17, 28.52], [-9.89, 6.17, 27.75], [-8.32, 9.95, 27.86], [-8.24, 6.26, 27.49], [-6.93, 9.71, 28.59], [-10.92, 6.48, 26.67]], "largest_force_eV_per_A": 0.095}, "notes_on_the_results": {"warnings": ["Alone, the slab of SiO₂ has states deep in its gap, as a face that isn't fully reconstructed does. Its bare levels, the dipole and the work may therefore be far from a real surface's, and so may the line-up where the crystals hardly bond.", "The joined cell has rearranged, moving an atom of O in SiO₂ by 1.9 Å, and another search could end elsewhere.", "Alone, the slab of SiO₂ has rearranged, moving an atom of O by 1.9 Å. Its bare levels are that slab's, and the work is measured against it.", "The joined cell is the search's own, and wasn't started again from the lower bare film, so it may not be the lowest. A lower one would have a higher work, and could have another line-up and dipole.", "The comparison with measurements had each search's own bare slabs and joined cell, so it doesn't test a work that is found this way."], "why_null": "Values of valence_offset_eV, conduction_offset_eV, work_of_separation_J_per_m2, interface_dipole_eV, alignment, shortest_distance_across_A and bonding that aren't known to be sound are left out."}, "run_times": ["structure search with the learned potential PET-MAD and D3 (198 atoms): 798 s on 16 vCPUs (AMD EPYC).", "r²SCAN+rVV10 potentials and edges of a bulk crystal in our DFT code, 2 runs (1 to 9 atoms): 4 to 8 s each on 16 vCPUs (AMD EPYC).", "HSE06 band edges of a bulk crystal in our DFT code, 2 runs (1 to 9 atoms): 6 to 16 s each on 16 vCPUs (AMD EPYC).", "r²SCAN+rVV10 relaxation of a slab in our DFT code, 3 runs (36 to 198 atoms): 36 to 933 s each on 16 vCPUs (AMD EPYC).", "r²SCAN+rVV10 single point of a slab in our DFT code, 3 runs (36 to 198 atoms): 34 to 291 s each on 16 vCPUs (AMD EPYC, Intel Xeon).", "r²SCAN+rVV10 relaxation of the film that starts from the table's slab in our DFT code (162 atoms): 344 s on 16 vCPUs (Intel Xeon).", "r²SCAN+rVV10 single point of the film that starts from the table's slab in our DFT code (162 atoms): 96 s on 16 vCPUs (Intel Xeon).", "HSE06 band edges of Xe, at listed points and over the zone, in our DFT code (1 atoms): 8 s on 16 vCPUs (Intel Xeon).", "HSE06 band edges of SiO₂, at listed points and over the zone, in our DFT code (9 atoms): 8 s on 16 vCPUs (AMD EPYC)."]}